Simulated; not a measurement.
{"material": "amorphous Si₈₅Y₁₅ oxynitride with 26% N", "family": "silicate, aluminate and oxynitride glasses", "design": {"Al": 0, "Mg": 0, "Sr": 0, "La": 0, "Y": 15, "Sc": 0, "Ta": 0, "Ti": 0, "nitrogen": 26}, "nominal_atomic_percent": {"Si": 31.44, "Y": 5.55, "O": 46.63, "N": 16.38}, "method": "One small cell of this glass, which a learned potential quenched from the melt. r²SCAN in the DFT code relaxed the atoms without spin, in a cell whose volume the potential had set, and HSE06 was run on the result. A gap lies between a cell's highest filled and lowest empty levels at Γ, so tail and defect states count. The formation energy is from the elements' crystals and O₂ and N₂ molecules, with no correction. The quench is many orders of magnitude faster than any real melt's, and the glass has no hydrogen or pores, so a deposited film may be denser or lighter. This composition may crystallise, unmix or lose nitrogen when it is really melted.", "check_against_measurements": "None of these values has been checked against measurements.", "atoms_in_the_cell": {"N": 13, "O": 38, "Si": 25, "Y": 5}, "shows_crystalline_order": false, "formation_energy_ev_per_atom": -2.49, "r2scan_gap_ev": 3.384, "hse06_gap_ev": 4.348, "relaxation": {"converged": true, "steps": 13, "energy_change_ev": -0.215, "largest_force_left_ev_per_angstrom": 0.031}, "structure_from_the_learned_potential": {"cubic_cell_side_angstrom": 10.271, "positions_angstrom": {"N": [[9.65, 3.239, 0.906], [2.645, 9.379, 5.188], [2.158, 6.617, 6.435], [1.009, 8.884, 7.556], [10.175, 6.703, 4.237], [5.149, 6.803, 5.957], [2.708, 7.184, 3.133], [3.801, 4.689, 6.198], [0.898, 4.133, 6.205], [7.849, 5.365, 7.732], [6.671, 0.347, 2.782], [4.428, 5.929, 8.744], [6.867, 6.974, 9.992]], "O": [[9.458, 2.692, 8.666], [1.534, 7.289, 9.901], [2.493, 9.857, 2.424], [6.338, 9.374, 5.331], [1.5, 2.139, 1.994], [4.01, 2.86, 10.128], [1.68, 2.394, 9.348], [0.634, 4.866, 9.495], [7.88, 6.853, 2.522], [3.796, 0.948, 7.126], [5.012, 0.263, 0.428], [0.928, 5.786, 1.78], [2.038, 4.994, 4.039], [2.768, 9.659, 9.594], [7.814, 7.201, 5.275], [4.655, 6.877, 1.211], [7.091, 1.813, 0.462], [8.758, 0.225, 7.716], [3.503, 4.692, 1.774], [10.204, 2.845, 3.872], [7.977, 2.71, 6.665], [4.609, 0.904, 4.591], [5.061, 2.42, 2.06], [2.267, 1.963, 5.169], [8.972, 7.735, 8.044], [5.964, 3.361, 8.099], [4.704, 8.827, 3.422], [9.334, 0.931, 2.308], [5.798, 4.656, 0.562], [10.27, 9.458, 9.677], [3.623, 8.228, 7.496], [8.132, 9.031, 1.119], [4.969, 5.528, 3.61], [8.761, 9.034, 3.653], [6.593, 8.092, 7.591], [9.31, 6.692, 0.303], [0.006, 1.601, 6.235], [6.402, 4.372, 5.544]], "Si": [[8.008, 7.415, 0.973], [3.937, 6.128, 2.483], [6.437, 7.879, 5.942], [0.77, 2.686, 5.273], [5.616, 10.035, 4.003], [3.282, 0.742, 5.546], [3.934, 6.485, 7.223], [3.047, 8.835, 3.496], [8.271, 10.021, 2.446], [1.254, 6.248, 3.304], [9.693, 9.239, 8.145], [2.246, 8.341, 6.506], [5.983, 1.164, 1.402], [7.003, 4.0, 7.023], [5.306, 6.172, 10.146], [2.217, 5.045, 5.66], [0.566, 6.134, 0.266], [7.519, 6.921, 8.383], [9.123, 1.795, 7.319], [5.103, 5.28, 5.202], [10.214, 2.34, 2.269], [0.381, 3.215, 9.793], [4.56, 3.669, 1.116], [1.467, 8.792, 9.283], [8.705, 7.423, 3.856]], "Y": [[9.858, 6.023, 6.477], [4.744, 9.762, 8.621], [2.8, 1.032, 0.855], [3.67, 3.186, 8.041], [7.708, 3.611, 9.97]]}}, "structure_relaxed_by_dft": {"cubic_cell_side_angstrom": 10.271, "positions_angstrom": {"N": [[9.602, 3.262, 1.06], [2.649, 9.386, 5.154], [2.293, 6.605, 6.394], [1.021, 8.817, 7.548], [10.205, 6.747, 4.281], [5.163, 6.779, 5.91], [2.712, 7.174, 3.131], [3.855, 4.561, 6.057], [0.944, 4.158, 6.232], [7.891, 5.4, 7.678], [6.638, 0.362, 2.74], [4.465, 5.963, 8.689], [6.892, 6.946, 9.971]], "O": [[9.377, 2.766, 8.764], [1.558, 7.193, 9.87], [2.353, 9.8, 2.393], [6.311, 9.355, 5.276], [1.499, 2.179, 2.141], [3.844, 2.944, 10.072], [1.466, 2.125, 9.556], [0.684, 4.761, 9.582], [7.971, 6.825, 2.485], [3.816, 0.948, 7.107], [4.955, 0.305, 0.425], [0.846, 5.812, 1.817], [2.0, 4.963, 4.023], [2.779, 9.577, 9.615], [7.801, 7.183, 5.229], [4.672, 6.906, 1.182], [7.048, 1.84, 0.445], [8.803, 0.264, 7.804], [3.462, 4.745, 1.751], [10.135, 2.799, 3.998], [8.04, 2.735, 6.656], [4.591, 0.92, 4.563], [4.975, 2.44, 1.995], [2.257, 1.958, 5.18], [8.958, 7.781, 8.05], [6.016, 3.409, 8.054], [4.656, 8.877, 3.353], [9.34, 0.914, 2.323], [5.73, 4.646, 0.515], [0.065, 9.397, 9.697], [3.645, 8.281, 7.454], [8.138, 9.025, 1.107], [5.025, 5.558, 3.557], [8.711, 9.038, 3.644], [6.589, 8.094, 7.548], [9.329, 6.676, 0.234], [0.095, 1.627, 6.405], [6.479, 4.394, 5.499]], "Si": [[8.054, 7.407, 0.948], [3.954, 6.158, 2.463], [6.442, 7.869, 5.899], [0.777, 2.678, 5.349], [5.588, 10.045, 3.968], [3.275, 0.743, 5.528], [3.978, 6.579, 7.196], [3.007, 8.841, 3.449], [8.251, 10.031, 2.435], [1.258, 6.24, 3.319], [9.729, 9.254, 8.177], [2.263, 8.351, 6.459], [5.931, 1.202, 1.379], [7.066, 4.027, 6.98], [5.306, 6.18, 10.121], [2.28, 5.014, 5.625], [0.572, 6.075, 0.271], [7.528, 6.932, 8.346], [9.156, 1.847, 7.417], [5.14, 5.249, 5.149], [10.208, 2.334, 2.386], [0.318, 3.144, 9.943], [4.465, 3.688, 1.065], [1.499, 8.697, 9.272], [8.722, 7.428, 3.845]], "Y": [[9.945, 6.031, 6.512], [4.698, 9.8, 8.651], [2.675, 1.045, 0.883], [3.848, 3.25, 7.954], [7.724, 3.676, 10.119]]}}, "run_times": ["a learned potential's quench at 7 K/ps in LAMMPS, 4 melts to a run, 4 runs (400 to 403 atoms): 3,971 to 4,975 s each on 4 vCPUs (AMD EPYC).", "a learned potential's quench of 6 small cells in LAMMPS (81 atoms): 216 s on 4 vCPUs (AMD EPYC).", "r²SCAN relaxation, 6 runs (76 to 81 atoms): 18 to 148 s each on 16 vCPUs (AMD EPYC, Intel Xeon).", "r²SCAN single point, 6 runs (76 to 81 atoms): 6 to 14 s each on 16 vCPUs (AMD EPYC, Intel Xeon).", "HSE06 single point, 6 runs (76 to 81 atoms): 11 to 22 s each on 16 vCPUs (AMD EPYC)."]}